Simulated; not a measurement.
{"series": "Wet etching by two HF, with 3 further water molecules: Si(OH)₃ bound to SiH₃ through a bridge", "what_changes": "the bridge", "about": "These values are gathered from the members' own records, and the series may have further members that aren't given here. A pair of members is compared in the methods that have both. The methods disagree on it if two put it in opposite orders, each by more than any stated margin, and it's otherwise too close to tell if one is within that margin. Signs are counted likewise. A percentage is null where the mean size is within the margin. Agreement between methods doesn't show that they're right.", "quantities": [{"quantity": "the free-energy barrier at 25 °C, in kJ/mol, as the largest rise from the separate reactants, their complex or an intermediate", "methods_and_checks": ["Each cluster is a free molecule, whose name gives the bond that breaks after a dash, or as atoms 1 and 2 of its SMILES, and one step's rate isn't a film's etch rate. The functionals' values are def2-TZVPD single points by PySCF 2.15.1, in SMD water unless another continuum is named, on B3LYP-D4's structures, which a learned potential proposed, and with B3LYP-D4's vibrations. Any CCSD(T) is Psi4 1.11's DLPNO, with MP2's correction to the basis limit and ωB97M-V's solvation. The separate reactants are the cluster alone, and the etchant with its waters, each at 1 mol/L but for water, which is pure. Every method's barrier is along the path whose top is the lowest found by ωB97M-V, though it may start from a minimum beside that path, and every method's highest free energy is on that same path, which needn't be the lowest by the other methods. These calculations missed their check against measurements. ωB97M-V's barriers are 13 kJ/mol (17%) off on average for molecules in water, and order 49 of 53 clearly different pairs rightly, but its differences are about as far off as the measured ones are large. Against films' etch rates it's 27 kJ/mol (30%) off for Si, Ge and their compounds, and 44 (54%) too low for metals' oxides. It orders only 24 of 35 clear pairs of films rightly, and wrongly makes nitride faster than silica in dilute HF, and Ge slower than Si in H₂O₂.", "The etchant's parts start together, and the cost of bringing them together from a dilute bath is left out."], "members": [{"member": "Si(OH)₃–OSiH₃", "note": "Associative. Its zero leaves out the coming together of HF and HF from a dilute bath, whose free energy is +4 kJ/mol by ωB97M-V at 1 mol/L, from three waters round each.", "ωB97M-V": 57.1, "PBE0-D3(BJ)": 60.8, "r²SCAN-D4": 51.8, "LC-ωPBE-D3(BJ)": 62.2, "CCSD(T)": 66.6, "ωB97M-V in C-PCM": 66.3}, {"member": "Si(OH)₃–NHSiH₃", "note": "Associative. Its zero leaves out the coming together of HF and HF from a dilute bath, whose free energy is +4 kJ/mol by ωB97M-V at 1 mol/L, from three waters round each.", "ωB97M-V": 32.3, "PBE0-D3(BJ)": 38.1, "r²SCAN-D4": 28.4, "LC-ωPBE-D3(BJ)": 38.4, "ωB97M-V in C-PCM": 34.5}, {"member": "Si(OH)₃–N(SiH₃)₂", "note": "Associative. Its zero leaves out the coming together of HF and HF from a dilute bath, whose free energy is +4 kJ/mol by ωB97M-V at 1 mol/L, from three waters round each.", "ωB97M-V": 62.8, "PBE0-D3(BJ)": 66.8, "r²SCAN-D4": 61.3, "LC-ωPBE-D3(BJ)": 65.1, "ωB97M-V in C-PCM": 73.6}, {"member": "Si(OH)₃–CH₂SiH₃", "note": "Associative. Its zero leaves out the coming together of HF and HF from a dilute bath, whose free energy is +4 kJ/mol by ωB97M-V at 1 mol/L, from three waters round each.", "ωB97M-V": 164.6, "PBE0-D3(BJ)": 162.8, "r²SCAN-D4": 147.3, "LC-ωPBE-D3(BJ)": 168.6, "ωB97M-V in C-PCM": 171.7}], "agreement": {"margin": 4.0, "all methods": {"on_each_member's_sign": {"agree": 4, "disagree": 0}, "on_each_pair's_order": {"agree": 5, "disagree": 0, "too_close_to_tell": 1}}, "PBE0-D3(BJ) against ωB97M-V": {"on_each_member's_sign": {"agree": 4, "disagree": 0}, "on_each_pair's_order": {"agree": 6, "disagree": 0}, "mean_difference": 2.93, "mean_absolute_difference_as_percent_of_the_mean_size": 4.8, "mean_absolute_difference_in_changes_between_members_as_percent_of_their_mean_size": 5.7}, "r²SCAN-D4 against ωB97M-V": {"on_each_member's_sign": {"agree": 4, "disagree": 0}, "on_each_pair's_order": {"agree": 6, "disagree": 0}, "mean_difference": -7.0, "mean_absolute_difference_as_percent_of_the_mean_size": 8.8, "mean_absolute_difference_in_changes_between_members_as_percent_of_their_mean_size": 12.1}, "LC-ωPBE-D3(BJ) against ωB97M-V": {"on_each_member's_sign": {"agree": 4, "disagree": 0}, "on_each_pair's_order": {"agree": 5, "disagree": 0, "too_close_to_tell": 1}, "mean_difference": 4.38, "mean_absolute_difference_as_percent_of_the_mean_size": 5.5, "mean_absolute_difference_in_changes_between_members_as_percent_of_their_mean_size": 3.1}, "ωB97M-V in C-PCM against ωB97M-V": {"on_each_member's_sign": {"agree": 4, "disagree": 0}, "on_each_pair's_order": {"agree": 6, "disagree": 0}, "mean_difference": 7.32, "mean_absolute_difference_as_percent_of_the_mean_size": 9.2, "mean_absolute_difference_in_changes_between_members_as_percent_of_their_mean_size": 6.9}}}, {"quantity": "the path's highest free energy above the separate reactants at 25 °C, in kJ/mol", "methods_and_checks": ["Each cluster is a free molecule, whose name gives the bond that breaks after a dash, or as atoms 1 and 2 of its SMILES, and one step's rate isn't a film's etch rate. The functionals' values are def2-TZVPD single points by PySCF 2.15.1, in SMD water unless another continuum is named, on B3LYP-D4's structures, which a learned potential proposed, and with B3LYP-D4's vibrations. Any CCSD(T) is Psi4 1.11's DLPNO, with MP2's correction to the basis limit and ωB97M-V's solvation. The separate reactants are the cluster alone, and the etchant with its waters, each at 1 mol/L but for water, which is pure. Every method's barrier is along the path whose top is the lowest found by ωB97M-V, though it may start from a minimum beside that path, and every method's highest free energy is on that same path, which needn't be the lowest by the other methods. These calculations missed their check against measurements. ωB97M-V's barriers are 13 kJ/mol (17%) off on average for molecules in water, and order 49 of 53 clearly different pairs rightly, but its differences are about as far off as the measured ones are large. Against films' etch rates it's 27 kJ/mol (30%) off for Si, Ge and their compounds, and 44 (54%) too low for metals' oxides. It orders only 24 of 35 clear pairs of films rightly, and wrongly makes nitride faster than silica in dilute HF, and Ge slower than Si in H₂O₂.", "The etchant's parts start together, and the cost of bringing them together from a dilute bath is left out."], "members": [{"member": "Si(OH)₃–OSiH₃", "ωB97M-V": 57.1, "PBE0-D3(BJ)": 60.8, "r²SCAN-D4": 51.8, "LC-ωPBE-D3(BJ)": 62.2, "CCSD(T)": 66.6, "ωB97M-V in C-PCM": 66.3}, {"member": "Si(OH)₃–NHSiH₃", "ωB97M-V": 32.3, "PBE0-D3(BJ)": 38.1, "r²SCAN-D4": 28.4, "LC-ωPBE-D3(BJ)": 38.4, "ωB97M-V in C-PCM": 34.5}, {"member": "Si(OH)₃–N(SiH₃)₂", "ωB97M-V": 62.8, "PBE0-D3(BJ)": 66.8, "r²SCAN-D4": 61.3, "LC-ωPBE-D3(BJ)": 65.1, "ωB97M-V in C-PCM": 73.6}, {"member": "Si(OH)₃–CH₂SiH₃", "ωB97M-V": 164.6, "PBE0-D3(BJ)": 162.8, "r²SCAN-D4": 147.3, "LC-ωPBE-D3(BJ)": 168.6, "ωB97M-V in C-PCM": 171.7}], "agreement": {"margin": 4.0, "all methods": {"on_each_member's_sign": {"agree": 4, "disagree": 0}, "on_each_pair's_order": {"agree": 5, "disagree": 0, "too_close_to_tell": 1}}, "PBE0-D3(BJ) against ωB97M-V": {"on_each_member's_sign": {"agree": 4, "disagree": 0}, "on_each_pair's_order": {"agree": 6, "disagree": 0}, "mean_difference": 2.93, "mean_absolute_difference_as_percent_of_the_mean_size": 4.8, "mean_absolute_difference_in_changes_between_members_as_percent_of_their_mean_size": 5.7}, "r²SCAN-D4 against ωB97M-V": {"on_each_member's_sign": {"agree": 4, "disagree": 0}, "on_each_pair's_order": {"agree": 6, "disagree": 0}, "mean_difference": -7.0, "mean_absolute_difference_as_percent_of_the_mean_size": 8.8, "mean_absolute_difference_in_changes_between_members_as_percent_of_their_mean_size": 12.1}, "LC-ωPBE-D3(BJ) against ωB97M-V": {"on_each_member's_sign": {"agree": 4, "disagree": 0}, "on_each_pair's_order": {"agree": 5, "disagree": 0, "too_close_to_tell": 1}, "mean_difference": 4.38, "mean_absolute_difference_as_percent_of_the_mean_size": 5.5, "mean_absolute_difference_in_changes_between_members_as_percent_of_their_mean_size": 3.1}, "ωB97M-V in C-PCM against ωB97M-V": {"on_each_member's_sign": {"agree": 4, "disagree": 0}, "on_each_pair's_order": {"agree": 6, "disagree": 0}, "mean_difference": 7.32, "mean_absolute_difference_as_percent_of_the_mean_size": 9.2, "mean_absolute_difference_in_changes_between_members_as_percent_of_their_mean_size": 6.9}}}]}